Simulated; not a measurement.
{"material": "R-3m Sb(0001) on Pnnm PtO₂(110)", "family": "metals on semiconductors and insulators", "design": {"substrate": "PtO2", "film": "Sb", "fit": 1}, "method": "One abrupt interface between two stoichiometric slabs in vacuum, at 0 K, with the film strained to the substrate. Indices are on the axes of each space group's standard setting. Each crystal was relaxed beforehand in r²SCAN+rVV10 in VASP. The learned potential PET-MAD ranked its faces and endings, and with D3 chose the arrangement, and but for magnetic metals and some other magnets set the film's thinning and inner displacements and each slab's far face, which DFT holds as they are. r²SCAN+rVV10 in our DFT code (PAW, 480 eV, dipole correction) relaxed up to 6 Å on each side of the interface, and the same atoms of each slab alone, for up to three pairs of endings. The values are those of the pair with the highest work of separation less the cost of its two cuts, which is the potential's less what the bare slabs gain in DFT. Band edges are those of the unstrained bulk crystals in HSE06, plus any spin–orbit shift from r²SCAN in VASP, lined up by the atoms' potentials in each slab's middle, and followed to the interface along any field there.", "check_against_measurements": {"summary": "The barriers were compared with published measurements on 249 pairs, whatever face was measured and with a pair's two barriers related by its measured gap, and were 0.45 eV off for electrons and 0.53 for holes (root mean square), with the largest misses on wide gaps. Their differences between two substrates under one metal beat predicting none, though for electrons only narrowly without the gaps of over 5 eV, but those between two metals on one substrate didn't: they were 0.44 eV off against 0.38, though 70% of those measured at 0.2 eV or more had the right sign. The works were compared with those of 62 pairs, mostly from liquid drops on ceramics or glass and then raised by 28% (the median by which the solid metals' calculated surface energies exceed their liquids' measured surface tensions), and were 0.76 J/m² too high on average, most of all on nitrides, SiC and diamond, and their differences were worse than predicting none (1.04 against 0.54 J/m²). The dipole is unchecked. Where two metals' barriers were calculated to differ by 0.65 eV or more, the measured difference was typically a third of that, so a ranking of metals is the calculation's, and may not hold in real contacts. The 25 electron barriers that were calculated at 0.6 eV or less, with 1.5 eV or more for holes, were 0.5 eV too low on average. About a fifth of the library was added after this comparison: most of its magnets, ordered alloys and semimetals, every crystal of over 24 atoms, and those with Pr, Nd or a noble gas. Eleven electron barriers with those metals, seven of them Cr's, were then 0.77 eV off, or 0.43 without Cr on BN, which was 2.2 eV too low. Three more were stopped unfinished.", "properties": {"electron barrier": {"bar": "missed, with an error in a change of substrate of 0.63 eV, against a bar of 0.40 and 1.31 for predicting no change", "least_change_taken_as_resolved": "0.65 eV"}, "hole barrier": {"bar": "missed, with an error in a change of substrate of 0.80 eV, against a bar of 0.40 and 1.71 for predicting no change", "least_change_taken_as_resolved": "0.8 eV"}}, "failed": {"a barrier's change between two metals on one substrate": "an error of 0.44 eV, against a bar of 0.40 and 0.38 for predicting no change", "work of separation": "an error in a change of 1.04 J/m², against a bar of 0.45 and 0.54 for predicting no change"}}, "known_limit": "Against measurements of liquid metals on crystals with a gap, this method's works of separation did worse than predicting no change. They are those of ideal, clean faces, and can be many times the measured ones, above all on diamond, SiC and nitrides.", "warnings": ["Nothing tests how far the two crystals would react in time, or whether this interface could be grown. Other faces, endings or oxygen contents can give very different values."], "caution": "Some of these results are doubtful; see the notes after them.", "substrate": {"formula": "PtO2", "space_group": "Pnnm", "lattice_lengths_A": [4.501, 4.525, 3.154], "face": "(110)", "cells_in_the_ending": 1, "outer_planes_before_relaxing": "O, O at 0.9 Å, Pt₂ at 1.2 Å, O at 1.5 Å", "on_the_relaxed_bare_face": "each element's outermost atom lies at a depth of 0.0 Å for O and 1.2 Å for Pt", "hse06_gap_eV": 2.11, "r2scan_rvv10_gap_without_spin_orbit_coupling_eV": 0.87, "spin_orbit_coupling_included": true, "bare_ionisation_energy_eV": 8.44, "bare_electron_affinity_eV": 6.33}, "film": {"formula": "Sb", "space_group": "R-3m", "lattice_lengths_A": [4.33, 4.33, 11.337], "face": "(0001)", "cells_in_the_ending": 1, "outer_planes_before_relaxing": "Sb, Sb at 1.5 Å", "note": "The lattice lengths are the unstrained crystal's, and the bare levels the strained film's.", "bare_work_function_eV": 4.45}, "fit": "6 cells of Sb(0001) on 5 of PtO₂(110), with [1-210] along [1-1-2], in 100.7 Å² and 258 atoms; the film is strained by +3.7% and −0.4% in the plane and −2.3% along its normal", "values": {"electron_barrier_eV": 0.78, "hole_barrier_eV": 1.33, "work_of_separation_J_per_m2": 1.64, "shortest_distance_across_A": 2.01, "interface_dipole_eV": -2.65}, "standard_errors": {}, "definitions": {"electron_barrier_eV": "The substrate's conduction edge less the Fermi level.", "hole_barrier_eV": "The Fermi level less the substrate's valence edge.", "work_of_separation_J_per_m2": "The energy to part the interface into two relaxed slabs, with the film still strained.", "shortest_distance_across_A": "The shortest distance between an atom of the substrate and one of the film.", "interface_dipole_eV": "How far joining raises the film's levels against the substrate's, from where a common vacuum level puts them."}, "search": ["the learned potential PET-MAD, with D3's dispersion, relaxed 32 placings, and has a work of separation of 1.60 J/m² for this one", "PtO₂ ends, before relaxing and in one cell of its face, in O, O at 0.9 Å, Pt₂ at 1.2 Å, O at 1.5 Å", "Sb ends, before relaxing and in one cell of its face, in Sb, Sb at 1.5 Å"], "other_endings": [], "bonding": "shortest distance across 2.01 Å (Sb–O, the film's atom first); contacts within 1.17 times their covalent radii and 0.7 Å of both atoms' shortest: Sb–O 5.0 per nm² at 2.01–2.19 Å, Sb–Pt 5.0 per nm² at 2.60–2.76 Å", "structure": {"cell_A": [[-6.309, 6.383, 0.0], [-9.463, -6.383, 0.0], [0.0, 0.0, 50.4]], "symbols": "O O Pt Pt O O O O Pt Pt O O O O Pt Pt O O O O Pt Pt O O O O Pt Pt O O O O Pt Pt O O O O Pt Pt O O O O Pt Pt O O O O Pt Pt O O O O Pt Pt O O O O Pt Pt O O O O Pt Pt O O O O Pt Pt O O O O Pt Pt O O O O Pt Pt O O O O Pt Pt O O O O Pt Pt O O O O Pt Pt O O O O Pt Pt O O O O Pt Pt O O O O Pt Pt O O O O Pt Pt O O O O Pt Pt O O O O Pt Pt O O O O Pt Pt O O O O Pt Pt O O O O Pt Pt O O O O Pt Pt O O O O Pt Pt O O O O Pt Pt O O O O Pt Pt O O O O Pt Pt O O O O Pt Pt O O O O Pt Pt O O O O Pt Pt O O Sb Sb Sb Sb Sb Sb Sb Sb Sb Sb Sb Sb Sb Sb Sb Sb Sb Sb Sb Sb Sb Sb Sb Sb Sb Sb Sb Sb Sb Sb Sb Sb Sb Sb Sb Sb Sb Sb Sb Sb Sb Sb Sb Sb Sb Sb Sb Sb", "substrate_atoms": 210, "positions_from_the_learned_potential_A": [[-6.31, -3.21, 7.3], [-4.73, -1.15, 8.22], [-6.31, 0.07, 8.5], [-4.73, -3.12, 8.5], [-11.04, 1.29, 8.51], [-6.31, -2.95, 9.75], [-6.31, -0.35, 10.49], [-11.04, 1.91, 11.39], [-6.31, -3.26, 11.71], [-4.73, -0.06, 11.71], [-4.73, -2.04, 12.02], [-12.62, 0.24, 12.92], [-6.31, -3.58, 13.69], [-4.73, -1.28, 14.58], [-6.31, -0.07, 14.9], [-11.04, 3.12, 14.9], [-11.04, 1.15, 15.22], [-6.31, -2.93, 16.11], [-6.31, -0.37, 16.88], [-11.04, 1.93, 17.77], [-6.31, -3.24, 18.09], [-4.73, -0.05, 18.09], [-4.73, -2.03, 18.41], [-12.62, 0.28, 19.3], [-6.31, -3.55, 20.07], [-4.73, -1.25, 20.96], [-6.31, -0.03, 21.28], [-11.04, 3.16, 21.28], [-11.04, 1.18, 21.6], [-6.31, -2.9, 22.49], [-6.31, -0.34, 23.26], [-11.04, 1.94, 24.18], [-6.31, -3.22, 24.49], [-4.74, -0.04, 24.47], [-4.73, -2.01, 24.8], [-12.61, 0.28, 25.67], [-6.32, -3.55, 26.5], [-4.74, -1.31, 27.44], [-12.61, -0.13, 27.76], [-11.04, 3.1, 27.72], [-11.06, 1.12, 28.18], [-6.32, -3.05, 28.99], [-9.47, 3.17, 7.3], [-7.89, 5.24, 8.22], [-3.16, 0.07, 8.5], [-7.89, 3.27, 8.5], [-7.89, 1.29, 8.51], [-9.47, 3.43, 9.75], [-3.15, -0.35, 10.49], [-7.89, 1.91, 11.39], [-9.46, 3.13, 11.71], [-1.58, -0.06, 11.71], [-7.89, 4.34, 12.02], [-9.46, 0.24, 12.92], [-9.46, 2.8, 13.69], [-7.89, 5.1, 14.58], [-3.15, -0.07, 14.9], [-7.89, 3.12, 14.9], [-7.89, 1.15, 15.22], [-9.46, 3.45, 16.11], [-3.15, -0.37, 16.88], [-7.89, 1.93, 17.77], [-9.46, 3.14, 18.09], [-1.58, -0.05, 18.09], [-7.89, 4.35, 18.41], [-9.46, 0.28, 19.3], [-9.46, 2.83, 20.07], [-7.89, 5.14, 20.96], [-3.15, -0.03, 21.28], [-7.89, 3.16, 21.28], [-7.89, 1.18, 21.6], [-9.46, 3.48, 22.49], [-3.15, -0.34, 23.26], [-7.89, 1.93, 24.18], [-9.46, 3.16, 24.48], [-1.58, -0.02, 24.46], [-7.89, 4.38, 24.76], [-9.46, 0.2, 25.71], [-9.46, 2.8, 26.48], [-7.87, 5.04, 27.33], [-9.47, -0.1, 27.82], [-7.87, 3.07, 27.69], [-7.88, 1.13, 28.19], [-9.43, 3.29, 29.03], [-6.31, 3.17, 7.3], [-14.2, -1.15, 8.22], [-9.47, -6.32, 8.5], [-4.73, 3.27, 8.5], [-4.73, 1.29, 8.51], [-6.31, 3.43, 9.75], [-6.31, 6.04, 10.49], [-4.73, 1.91, 11.39], [-6.31, 3.13, 11.71], [-14.2, -0.06, 11.71], [-4.73, 4.34, 12.02], [-6.31, 0.24, 12.92], [-6.31, 2.8, 13.69], [-14.19, -1.28, 14.58], [-6.31, 6.32, 14.9], [-4.73, 3.12, 14.9], [-4.73, 1.15, 15.22], [-6.31, 3.45, 16.11], [-6.31, 6.01, 16.88], [-4.73, 1.93, 17.77], [-6.31, 3.14, 18.09], [-14.19, -0.05, 18.09], [-4.73, 4.35, 18.41], [-6.31, 0.28, 19.3], [-6.31, 2.83, 20.07], [-14.19, -1.25, 20.96], [-6.31, 6.35, 21.28], [-4.73, 3.16, 21.28], [-4.73, 1.18, 21.6], [-6.31, 3.48, 22.49], [-6.31, 6.04, 23.26], [-4.74, 1.94, 24.17], [-6.32, 3.16, 24.46], [-14.19, -0.02, 24.46], [-4.74, 4.38, 24.75], [-6.32, 0.18, 25.69], [-6.32, 2.78, 26.44], [-14.17, -1.33, 27.3], [-6.31, -0.1, 27.84], [-4.72, 3.09, 27.62], [-4.69, 1.13, 28.07], [-6.25, 3.29, 28.98], [-3.16, 3.17, 7.3], [-11.04, -1.15, 8.22], [-12.62, 0.07, 8.5], [-11.04, -3.12, 8.5], [-1.58, 1.29, 8.51], [-12.62, -2.95, 9.75], [-12.62, -0.35, 10.49], [-11.04, -4.47, 11.39], [-3.16, 3.13, 11.71], [-11.04, -0.06, 11.71], [-11.04, -2.04, 12.02], [-3.15, 0.24, 12.92], [-3.15, 2.8, 13.69], [-11.04, -1.28, 14.58], [-12.62, -0.07, 14.9], [-11.04, -3.26, 14.9], [-1.58, 1.15, 15.22], [-12.62, -2.93, 16.11], [-12.62, -0.37, 16.88], [-11.04, -4.45, 17.77], [-3.15, 3.14, 18.09], [-11.04, -0.05, 18.09], [-11.04, -2.03, 18.41], [-3.15, 0.28, 19.3], [-3.15, 2.83, 20.07], [-11.04, -1.25, 20.96], [-12.62, -0.03, 21.28], [-11.04, -3.22, 21.28], [-1.58, 1.18, 21.6], [-12.62, -2.9, 22.49], [-12.62, -0.34, 23.26], [-11.04, -4.43, 24.16], [-3.16, 3.16, 24.45], [-11.04, -0.03, 24.48], [-11.04, -2.01, 24.78], [-3.16, 0.25, 25.67], [-3.15, 2.8, 26.41], [-11.02, -1.32, 27.4], [-3.14, -0.14, 27.74], [-11.05, -3.3, 27.64], [-1.55, 1.09, 28.13], [-12.63, -3.12, 28.89], [-9.47, -3.21, 7.3], [-7.89, -1.15, 8.22], [-9.47, 0.07, 8.5], [-7.89, -3.12, 8.5], [-7.89, -5.1, 8.51], [-9.47, -2.95, 9.75], [-9.46, -0.35, 10.49], [-7.89, -4.47, 11.39], [-9.46, -3.26, 11.71], [-7.89, -0.06, 11.71], [-7.89, -2.04, 12.02], [-9.46, -6.14, 12.92], [-9.46, -3.58, 13.69], [-7.89, -1.28, 14.58], [-9.46, -0.07, 14.9], [-7.89, -3.26, 14.9], [-7.89, -5.24, 15.22], [-9.46, -2.93, 16.11], [-9.46, -0.37, 16.88], [-7.89, -4.45, 17.77], [-9.46, -3.24, 18.09], [-7.89, -0.05, 18.09], [-7.89, -2.03, 18.41], [-9.46, -6.11, 19.3], [-9.46, -3.55, 20.07], [-7.89, -1.25, 20.96], [-9.46, -0.03, 21.28], [-7.89, -3.22, 21.28], [-7.89, -5.2, 21.6], [-9.46, -2.9, 22.49], [-9.46, -0.34, 23.26], [-7.88, -4.43, 24.17], [-9.46, -3.22, 24.48], [-7.89, -0.04, 24.48], [-7.88, -2.01, 24.81], [-9.46, -6.11, 25.66], [-9.45, -3.57, 26.47], [-7.89, -1.31, 27.57], [-6.29, 6.23, 27.73], [-7.91, -3.31, 27.73], [-7.89, -5.3, 28.16], [-9.57, -3.19, 29.02], [-7.72, 1.96, 43.1], [-8.43, 4.41, 41.63], [-6.0, 3.66, 39.34], [-0.41, -0.27, 37.88], [-8.46, 4.35, 35.68], [-6.03, 3.6, 34.2], [-7.85, 1.74, 32.0], [-2.86, -1.33, 30.03], [-3.51, 3.02, 43.1], [-13.69, -0.91, 41.63], [-11.26, -1.66, 39.34], [-11.97, 0.79, 37.88], [-13.72, -0.97, 35.68], [-11.29, -1.73, 34.2], [-3.29, 2.44, 31.66], [-12.66, -1.3, 30.11], [-8.77, -2.3, 43.1], [-9.48, 0.16, 41.63], [-7.05, -0.6, 39.34], [-7.77, 1.86, 37.88], [-9.51, 0.1, 35.68], [-7.16, -0.42, 34.07], [-8.97, -2.43, 32.19], [-9.56, -0.11, 30.52], [-4.56, -1.24, 43.1], [-5.28, 1.22, 41.63], [-2.85, 0.46, 39.34], [-3.56, 2.92, 37.88], [-5.31, 1.16, 35.68], [-2.87, 0.51, 34.15], [-4.78, -1.38, 32.17], [-5.67, 0.78, 30.39], [-0.36, -0.17, 43.1], [-10.54, -4.1, 41.63], [-8.11, -4.86, 39.34], [-8.82, -2.4, 37.88], [-10.56, -4.16, 35.68], [-8.08, -4.89, 34.22], [-6.18, 5.16, 30.08], [-10.09, -4.5, 30.6], [-11.92, 0.89, 43.1], [-6.33, -3.04, 41.63], [-10.21, 2.59, 39.34], [-4.61, -1.33, 37.88], [-6.36, -3.09, 35.68], [-10.25, 2.53, 34.24], [-11.94, 0.64, 32.2], [-6.48, -3.3, 30.98]], "relaxed_positions_A": [[-6.31, -3.21, 7.3], [-4.73, -1.15, 8.22], [-6.31, 0.07, 8.5], [-4.73, -3.12, 8.5], [-11.04, 1.29, 8.51], [-6.31, -2.95, 9.75], [-6.31, -0.35, 10.49], [-11.04, 1.91, 11.39], [-6.31, -3.26, 11.71], [-4.73, -0.06, 11.71], [-4.73, -2.04, 12.02], [-12.62, 0.24, 12.92], [-6.31, -3.58, 13.69], [-4.73, -1.28, 14.58], [-6.31, -0.07, 14.9], [-11.04, 3.12, 14.9], [-11.04, 1.15, 15.22], [-6.31, -2.93, 16.11], [-6.31, -0.37, 16.88], [-11.04, 1.93, 17.77], [-6.31, -3.24, 18.09], [-4.73, -0.05, 18.09], [-4.73, -2.03, 18.41], [-12.62, 0.28, 19.3], [-6.31, -3.55, 20.07], [-4.73, -1.25, 20.96], [-6.31, -0.03, 21.28], [-11.04, 3.16, 21.28], [-11.04, 1.18, 21.6], [-6.31, -2.9, 22.49], [-6.31, -0.34, 23.26], [-11.04, 1.96, 24.17], [-6.31, -3.21, 24.48], [-4.74, -0.02, 24.47], [-4.73, -2.0, 24.8], [-12.62, 0.31, 25.65], [-6.32, -3.52, 26.49], [-4.74, -1.26, 27.38], [-12.6, -0.09, 27.73], [-11.03, 3.14, 27.68], [-11.06, 1.17, 28.14], [-6.31, -2.99, 28.94], [-9.47, 3.17, 7.3], [-7.89, 5.24, 8.22], [-3.16, 0.07, 8.5], [-7.89, 3.27, 8.5], [-7.89, 1.29, 8.51], [-9.47, 3.43, 9.75], [-3.15, -0.35, 10.49], [-7.89, 1.91, 11.39], [-9.46, 3.13, 11.71], [-1.58, -0.06, 11.71], [-7.89, 4.34, 12.02], [-9.46, 0.24, 12.92], [-9.46, 2.8, 13.69], [-7.89, 5.1, 14.58], [-3.15, -0.07, 14.9], [-7.89, 3.12, 14.9], [-7.89, 1.15, 15.22], [-9.46, 3.45, 16.11], [-3.15, -0.37, 16.88], [-7.89, 1.93, 17.77], [-9.46, 3.14, 18.09], [-1.58, -0.05, 18.09], [-7.89, 4.35, 18.41], [-9.46, 0.28, 19.3], [-9.46, 2.83, 20.07], [-7.89, 5.14, 20.96], [-3.15, -0.03, 21.28], [-7.89, 3.16, 21.28], [-7.89, 1.18, 21.6], [-9.46, 3.48, 22.49], [-3.15, -0.34, 23.26], [-7.89, 1.95, 24.16], [-9.46, 3.17, 24.47], [-1.58, -0.01, 24.46], [-7.89, 4.38, 24.77], [-9.46, 0.25, 25.7], [-9.44, 2.83, 26.47], [-7.87, 5.09, 27.31], [-9.46, -0.06, 27.81], [-7.87, 3.13, 27.67], [-7.88, 1.18, 28.16], [-9.45, 3.33, 28.99], [-6.31, 3.17, 7.3], [-14.2, -1.15, 8.22], [-9.47, -6.32, 8.5], [-4.73, 3.27, 8.5], [-4.73, 1.29, 8.51], [-6.31, 3.43, 9.75], [-6.31, 6.04, 10.49], [-4.73, 1.91, 11.39], [-6.31, 3.13, 11.71], [-14.2, -0.06, 11.71], [-4.73, 4.34, 12.02], [-6.31, 0.24, 12.92], [-6.31, 2.8, 13.69], [-14.19, -1.28, 14.58], [-6.31, 6.32, 14.9], [-4.73, 3.12, 14.9], [-4.73, 1.15, 15.22], [-6.31, 3.45, 16.11], [-6.31, 6.01, 16.88], [-4.73, 1.93, 17.77], [-6.31, 3.14, 18.09], [-14.19, -0.05, 18.09], [-4.73, 4.35, 18.41], [-6.31, 0.28, 19.3], [-6.31, 2.83, 20.07], [-14.19, -1.25, 20.96], [-6.31, 6.35, 21.28], [-4.73, 3.16, 21.28], [-4.73, 1.18, 21.6], [-6.31, 3.48, 22.49], [-6.31, 6.04, 23.26], [-4.74, 1.95, 24.15], [-6.32, 3.16, 24.46], [-14.2, -0.01, 24.46], [-4.74, 4.38, 24.76], [-6.32, 0.22, 25.68], [-6.33, 2.81, 26.44], [-14.18, -1.27, 27.27], [-6.3, -0.05, 27.82], [-4.72, 3.15, 27.6], [-4.69, 1.18, 28.05], [-6.25, 3.35, 28.95], [-3.16, 3.17, 7.3], [-11.04, -1.15, 8.22], [-12.62, 0.07, 8.5], [-11.04, -3.12, 8.5], [-1.58, 1.29, 8.51], [-12.62, -2.95, 9.75], [-12.62, -0.35, 10.49], [-11.04, -4.47, 11.39], [-3.16, 3.13, 11.71], [-11.04, -0.06, 11.71], [-11.04, -2.04, 12.02], [-3.15, 0.24, 12.92], [-3.15, 2.8, 13.69], [-11.04, -1.28, 14.58], [-12.62, -0.07, 14.9], [-11.04, -3.26, 14.9], [-1.58, 1.15, 15.22], [-12.62, -2.93, 16.11], [-12.62, -0.37, 16.88], [-11.04, -4.45, 17.77], [-3.15, 3.14, 18.09], [-11.04, -0.05, 18.09], [-11.04, -2.03, 18.41], [-3.15, 0.28, 19.3], [-3.15, 2.83, 20.07], [-11.04, -1.25, 20.96], [-12.62, -0.03, 21.28], [-11.04, -3.22, 21.28], [-1.58, 1.18, 21.6], [-12.62, -2.9, 22.49], [-12.62, -0.34, 23.26], [-11.04, -4.42, 24.14], [-3.16, 3.17, 24.45], [-11.04, -0.02, 24.47], [-11.05, -2.01, 24.78], [-3.15, 0.28, 25.66], [-3.16, 2.83, 26.4], [-11.02, -1.27, 27.34], [-3.14, -0.11, 27.75], [-11.06, -3.25, 27.62], [-1.56, 1.15, 28.14], [-12.63, -3.06, 28.86], [-9.47, -3.21, 7.3], [-7.89, -1.15, 8.22], [-9.47, 0.07, 8.5], [-7.89, -3.12, 8.5], [-7.89, -5.1, 8.51], [-9.47, -2.95, 9.75], [-9.46, -0.35, 10.49], [-7.89, -4.47, 11.39], [-9.46, -3.26, 11.71], [-7.89, -0.06, 11.71], [-7.89, -2.04, 12.02], [-9.46, -6.14, 12.92], [-9.46, -3.58, 13.69], [-7.89, -1.28, 14.58], [-9.46, -0.07, 14.9], [-7.89, -3.26, 14.9], [-7.89, -5.24, 15.22], [-9.46, -2.93, 16.11], [-9.46, -0.37, 16.88], [-7.89, -4.45, 17.77], [-9.46, -3.24, 18.09], [-7.89, -0.05, 18.09], [-7.89, -2.03, 18.41], [-9.46, -6.11, 19.3], [-9.46, -3.55, 20.07], [-7.89, -1.25, 20.96], [-9.46, -0.03, 21.28], [-7.89, -3.22, 21.28], [-7.89, -5.2, 21.6], [-9.46, -2.9, 22.49], [-9.46, -0.34, 23.26], [-7.88, -4.42, 24.15], [-9.46, -3.22, 24.47], [-7.88, -0.03, 24.48], [-7.89, -2.0, 24.81], [-9.46, -6.08, 25.65], [-9.46, -3.56, 26.46], [-7.89, -1.27, 27.47], [-6.28, 6.27, 27.73], [-7.92, -3.26, 27.7], [-7.88, -5.25, 28.15], [-9.58, -3.13, 29.0], [-7.7, 1.93, 43.1], [-8.41, 4.39, 41.63], [-5.98, 3.63, 39.34], [-0.39, -0.29, 37.88], [-8.44, 4.33, 35.68], [-5.99, 3.6, 34.2], [-7.83, 1.82, 31.88], [-2.85, -1.31, 30.03], [-3.49, 3.0, 43.1], [-13.67, -0.93, 41.63], [-11.24, -1.69, 39.34], [-11.96, 0.77, 37.88], [-13.7, -0.99, 35.68], [-11.27, -1.77, 34.16], [-3.26, 2.57, 31.63], [-12.75, -1.25, 30.1], [-8.75, -2.32, 43.1], [-9.47, 0.13, 41.63], [-7.04, -0.62, 39.34], [-7.75, 1.84, 37.88], [-9.49, 0.08, 35.68], [-7.15, -0.43, 34.04], [-8.95, -2.45, 32.2], [-9.48, -0.1, 30.51], [-4.54, -1.26, 43.1], [-5.26, 1.2, 41.63], [-2.83, 0.44, 39.34], [-3.54, 2.9, 37.88], [-5.29, 1.14, 35.68], [-2.82, 0.46, 34.16], [-4.8, -1.36, 32.14], [-5.62, 0.8, 30.36], [-0.34, -0.19, 43.1], [-10.52, -4.12, 41.63], [-8.09, -4.88, 39.34], [-8.8, -2.42, 37.88], [-10.55, -4.18, 35.68], [-8.07, -4.89, 34.18], [-6.17, 5.18, 30.13], [-10.1, -4.47, 30.53], [-11.9, 0.87, 43.1], [-6.31, -3.06, 41.63], [-10.19, 2.57, 39.34], [-4.6, -1.35, 37.88], [-6.34, -3.11, 35.68], [-10.22, 2.52, 34.2], [-11.85, 0.6, 32.14], [-6.44, -3.32, 30.92]], "largest_force_eV_per_A": 0.054}, "notes_on_the_results": {"warnings": ["Alone, the slab of PtO₂ has states deep in its gap, as a face that isn't fully reconstructed does. Its bare levels, the dipole and the work may therefore be far from a real surface's, and so may the line-up where the crystals hardly bond.", "Sb has few states at its Fermi level, which its faces, strain or doping can therefore move, and it's calculated without spin–orbit coupling.", "The joined cell has rearranged, moving an atom of Sb in Sb by 2.1 Å, and another search could end elsewhere."]}, "run_times": ["structure search with the learned potential PET-MAD and D3 (258 atoms): 692 s on 16 vCPUs (Intel Xeon).", "r²SCAN+rVV10 potentials and edges of a bulk crystal in our DFT code (6 atoms): 5 s on 16 vCPUs (AMD EPYC).", "HSE06 band edges of a bulk crystal in our DFT code (6 atoms): 6 s on 16 vCPUs (AMD EPYC).", "r²SCAN+rVV10 relaxation of a slab in our DFT code, 3 runs (48 to 258 atoms): 35 to 982 s each on 16 vCPUs (AMD EPYC, Intel Xeon).", "r²SCAN+rVV10 single point of a slab in our DFT code, 2 runs (210 to 258 atoms): 500 to 634 s each on 60 vCPUs (AMD EPYC, Intel Xeon).", "r²SCAN+rVV10 single point of a slab in our DFT code (48 atoms): 68 s on 16 vCPUs (AMD EPYC)."]}